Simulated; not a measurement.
{"series": "Adsorption of trimethylsilyl compounds, Me3SiX, on bare rutile TiO₂(110)", "what_changes": "the group X", "about": "These values are gathered from the members' own records, and the series may have further members that aren't given here. A pair of members is compared in the methods that have both. The methods disagree on it if two put it in opposite orders, each by more than any stated margin, and it's otherwise too close to tell if one is within that margin. Signs are counted likewise. A percentage is null where the mean size is within the margin. Agreement between methods doesn't show that they're right.", "quantities": [{"quantity": "adsorption energy, in eV", "methods_and_checks": ["Plane-wave PAW DFT, with one adsorbate in a periodic slab's cell. A learned potential proposed the poses, r²SCAN+rVV10 relaxed the best, and the other functionals took its lowest structure, which they relaxed again on metals and left as it was elsewhere, so another form may be lower in them. Each value is for the lowest structure found in which the adsorbate stays whole, counted from the clean slab and the free adsorbate, and is negative for binding. A member that reacted in every start, or in effect in its lowest structure, is missing. Reactions weren't searched for and no barrier was calculated, so a member with no remark on a lower product may be only metastable too. Members can also differ in their cell, as each one's coverage shows, and unlike surfaces in their slab's thickness and in how fully they're ended."], "members": [{"member": "SiHMe3", "note": "0.9 per nm²; H bonded to the surface's Ti at 2.07 Å; the search also met a lower product of a reaction, at -1.07 eV in r²SCAN+rVV10; that product may have a partly filled band, so its energy may depend more than usual on the coverage; its class is unchecked against measurements; its own record has a doubt", "r²SCAN+rVV10": -0.94, "rev-vdW-DF2": -0.81, "RPBE-D3": -0.92, "HSE06-D3": -1.12, "ωB97M-V": -0.98}, {"member": "SiMe4", "note": "0.9 per nm²; C partly bonded to the surface's Ti at 2.95 Å; its class is unchecked against measurements", "r²SCAN+rVV10": -0.81, "rev-vdW-DF2": -0.65, "RPBE-D3": -0.82, "HSE06-D3": -0.98, "ωB97M-V": -0.87}, {"member": "SiMe3Cl", "note": "0.9 per nm²; Cl bonded to the surface's Ti at 2.76 Å; the search also met a lower product of a reaction, at -1.74 eV in r²SCAN+rVV10; its class is unchecked against measurements", "r²SCAN+rVV10": -0.93, "rev-vdW-DF2": -0.78, "RPBE-D3": -0.83, "HSE06-D3": -1.1, "ωB97M-V": -1.0}, {"member": "SiMe3(NMe2)", "note": "0.9 per nm²; N bonded to the surface's Ti at 2.62 Å; its class is unchecked against measurements", "r²SCAN+rVV10": -1.17, "rev-vdW-DF2": -0.92, "RPBE-D3": -1.11, "HSE06-D3": -1.31, "ωB97M-V": -1.26}, {"member": "SiMe3(NHSiMe3)", "note": "0.9 per nm²; N bonded to the surface's Ti at 2.62 Å, hydrogen-bonded; its class is unchecked against measurements", "r²SCAN+rVV10": -1.39, "rev-vdW-DF2": -1.09, "RPBE-D3": -1.37, "HSE06-D3": -1.69, "ωB97M-V": -1.51}], "agreement": {"margin": 0.05, "all methods": {"on_each_member's_sign": {"agree": 5, "disagree": 0}, "on_each_pair's_order": {"agree": 8, "disagree": 0, "too_close_to_tell": 2}}, "rev-vdW-DF2 against r²SCAN+rVV10": {"on_each_member's_sign": {"agree": 5, "disagree": 0}, "on_each_pair's_order": {"agree": 9, "disagree": 0, "too_close_to_tell": 1}, "mean_difference": 0.198, "mean_absolute_difference_as_percent_of_the_mean_size": 18.9, "mean_absolute_difference_in_changes_between_members_as_percent_of_their_mean_size": 31.4}, "RPBE-D3 against r²SCAN+rVV10": {"on_each_member's_sign": {"agree": 5, "disagree": 0}, "on_each_pair's_order": {"agree": 8, "disagree": 0, "too_close_to_tell": 2}, "mean_difference": 0.038, "mean_absolute_difference_as_percent_of_the_mean_size": 4.0, "mean_absolute_difference_in_changes_between_members_as_percent_of_their_mean_size": 18.6}, "HSE06-D3 against r²SCAN+rVV10": {"on_each_member's_sign": {"agree": 5, "disagree": 0}, "on_each_pair's_order": {"agree": 9, "disagree": 0, "too_close_to_tell": 1}, "mean_difference": -0.192, "mean_absolute_difference_as_percent_of_the_mean_size": 18.3, "mean_absolute_difference_in_changes_between_members_as_percent_of_their_mean_size": 23.6}, "ωB97M-V against r²SCAN+rVV10": {"on_each_member's_sign": {"agree": 5, "disagree": 0}, "on_each_pair's_order": {"agree": 9, "disagree": 0, "too_close_to_tell": 1}, "mean_difference": -0.076, "mean_absolute_difference_as_percent_of_the_mean_size": 7.3, "mean_absolute_difference_in_changes_between_members_as_percent_of_their_mean_size": 13.6}}}]}